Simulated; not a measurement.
{"material": "C2/c Y₂SiO₅(11-1) on R-3 CaMgC₂O₆(10-14)", "family": "junctions of semiconductors and insulators", "design": {"substrate": "CaMgC2O6", "film": "Y2SiO5", "fit": 1}, "method": "One abrupt interface between two stoichiometric slabs in vacuum, at 0 K, with the film strained to the substrate. Indices are on the axes of each space group's standard setting. Each crystal was relaxed beforehand in r²SCAN+rVV10 in VASP. The learned potential PET-MAD ranked its faces and endings, and with D3 chose the arrangement, and but for magnetic metals and some other magnets set the film's thinning and inner displacements and each slab's far face, which DFT holds as they are. r²SCAN+rVV10 in our DFT code (PAW, 480 eV, dipole correction) relaxed up to 6 Å on each side of the interface, and the same atoms of each slab alone, for up to three pairs of endings. The values are those of the pair with the highest work of separation less the cost of its two cuts, which is the potential's less what the bare slabs gain in DFT. Band edges are those of the unstrained bulk crystals in HSE06, plus any spin–orbit shift from r²SCAN in VASP, lined up by the atoms' potentials in each slab's middle, and followed to the interface along any field there.", "check_against_measurements": {"summary": "The valence offsets were compared with published measurements on 103 pairs, whatever face was measured, and the conduction offsets on 40, many of them derived from measured gaps. They were 0.91 and 0.93 eV off (root mean square). Half of the valence offsets were within 0.38 eV, but 19 missed by over 1 eV, and the worst by 3.9 eV. Sorted afterwards, those with a face that is said to be made neutral by a partly filled plane, or with a warning of a field, did no better than predicting no change, and those with a gap of over 6 eV were about 1.2 eV off. The work and the dipole are unchecked. About a fifth of the library was added after this comparison: most of its magnets, ordered alloys and semimetals, every crystal of over 24 atoms, and those with Pr, Nd or a noble gas.", "properties": {"valence offset": {"bar": "missed, with a mean error in a change of 0.92 eV, against a bar of 0.35 and 1.76 for predicting no change", "least_change_taken_as_resolved": "0.95 eV"}, "conduction offset": {"bar": "missed, with a mean error in a change of 0.70 eV, against a bar of 0.35 and 1.42 for predicting no change", "least_change_taken_as_resolved": "0.95 eV"}}}, "known_limit": "Our DFT code often warns that a k-mesh, which is shifted off Γ, lacks the crystal's symmetry. For 107 bulk crystals with that warning, the HSE06 gaps were within 0.1 eV of VASP's. Its effect on the slabs is untested.", "warnings": ["Only those faces of Y₂SiO₅ that have small cells were tried, so it may have one of lower energy.", "Nothing tests how far the two crystals would react in time, or whether this interface could be grown. Other faces, endings or oxygen contents can give very different values."], "caution": "Some of these results are doubtful; see the notes after them.", "substrate": {"formula": "CaMgC2O6", "space_group": "R-3", "lattice_lengths_A": [4.799, 4.799, 15.788], "face": "(10-14)", "cells_in_the_ending": 1, "outer_planes_before_relaxing": "O₂, CaMgC₂O₂ at 0.9 Å, O₂ at 1.7 Å, O₂ at 3.0 Å", "on_the_relaxed_bare_face": "each element's outermost atom lies at a depth of 0.0 Å for O, 0.6 Å for C, 0.8 Å for Ca and 0.9 Å for Mg", "hse06_gap_eV": 7.2, "r2scan_rvv10_gap_without_spin_orbit_coupling_eV": 5.84, "spin_orbit_coupling_included": false, "bare_ionisation_energy_eV": 7.97, "bare_electron_affinity_eV": 0.77}, "film": {"formula": "Y2SiO5", "space_group": "C2/c", "lattice_lengths_A": [14.412, 6.704, 10.377], "face": "(11-1)", "cells_in_the_ending": 1, "outer_planes_before_relaxing": "YO₂, YSiO₃ at 0.9 Å, Y₂O at 1.6 Å, O₂ at 2.1 Å (the cut goes through a plane of YO₃, and leaves it partly filled, with YO₂)", "on_the_relaxed_bare_face": "each element's outermost atom lies at a depth of 0.0 Å for O, 0.4 Å for Y and 1.0 Å for Si", "note": "The lattice lengths are the unstrained crystal's, and the bare levels the strained film's.", "hse06_gap_eV": 6.56, "r2scan_rvv10_gap_without_spin_orbit_coupling_eV": 5.42, "spin_orbit_coupling_included": true, "bare_ionisation_energy_eV": 6.9, "bare_electron_affinity_eV": 0.34}, "fit": "1 cell of Y₂SiO₅(11-1) on 2 of CaMgC₂O₆(10-14), with [1-10] along [20-2-1], in 73.4 Å² and 268 atoms; the film is strained by +0.6% and −3.9% in the plane and +2.0% along its normal", "values": {"valence_offset_eV": 0.76, "conduction_offset_eV": 0.13, "work_of_separation_J_per_m2": 1.08, "shortest_distance_across_A": 2.04, "interface_dipole_eV": -0.3, "alignment": "between types I and II, as the two conduction edges are nearly level"}, "standard_errors": {}, "definitions": {"valence_offset_eV": "The film's valence edge less the substrate's.", "conduction_offset_eV": "The film's conduction edge less the substrate's.", "work_of_separation_J_per_m2": "The energy to part the interface into two relaxed slabs, with the film still strained.", "shortest_distance_across_A": "The shortest distance between an atom of the substrate and one of the film.", "interface_dipole_eV": "How far joining raises the film's levels against the substrate's, from where a common vacuum level puts them."}, "search": ["the learned potential PET-MAD, with D3's dispersion, relaxed 32 placings, and has a work of separation of 1.11 J/m² for this one", "CaMgC₂O₆ ends, before relaxing and in one cell of its face, in O₂, CaMgC₂O₂ at 0.9 Å, O₂ at 1.7 Å, O₂ at 3.0 Å", "Y₂SiO₅ ends, before relaxing and in one cell of its face, in YO₂, YSiO₃ at 0.9 Å, Y₂O at 1.6 Å, O₂ at 2.1 Å (the cut goes through a plane of YO₃, and leaves it partly filled, with YO₂)"], "other_endings": [], "bonding": "shortest distance across 2.04 Å (O–Mg, the film's atom first); contacts within 1.17 times their covalent radii and 0.7 Å of both atoms' shortest: O–Mg 1.4 per nm² at 2.04 Å, O–Ca 2.7 per nm² at 2.20–2.38 Å, Y–O 5.5 per nm² at 2.32–2.53 Å, Y–C 1.4 per nm² at 2.75 Å", "structure": {"cell_A": [[0.0, 7.642, 0.0], [-9.598, 0.0, 0.0], [0.0, 0.0, 56.0]], "symbols": "O O C O Ca Mg O C O O O O C O Ca Mg O C O O O O C O Ca Mg O C O O O O C O Ca Mg O C O O O O C O Ca Mg O C O O O O C O Ca Mg O C O O O O C O Ca Mg O C O O O O C O Ca Mg O C O O O O C O Ca Mg O C O O O O C O Ca Mg O C O O O O C O Ca Mg O C O O O O C O Ca Mg O C O O O O C O Ca Mg O C O O O O C O Ca Mg O C O O O O Y O O Y O Si O Y Y O O O Si O O Si O O O Y Y O Si O Y O O Y O O O O Y O O Y O Si O Y Y O O O Si O O Si O O O Y Y O Si O Y O O Y O O O O Y O O Y O Si O Y Y O O O Si O O Si O O O Y Y O Si O Y O O Y O O O O Y O O Y O Si O Y Y O O O Si O O Si O O O Y Y O Si O Y O O Y O O", "substrate_atoms": 140, "positions_from_the_learned_potential_A": [[-2.84, 5.86, 6.89], [-1.47, 2.17, 7.03], [-2.32, 6.81, 7.54], [-3.58, 2.72, 7.56], [-9.56, 4.79, 7.68], [-9.56, 1.05, 7.8], [-1.02, 6.94, 7.57], [-2.3, 2.84, 7.72], [-3.05, 7.63, 8.24], [-1.87, 3.7, 8.59], [-0.49, 1.31, 9.73], [-4.03, 5.15, 9.88], [-9.58, 2.21, 10.5], [-1.27, 5.79, 10.5], [-2.42, 0.21, 10.53], [-2.39, 4.05, 10.53], [-3.51, 2.31, 10.59], [-9.6, 5.87, 10.62], [-0.75, 2.96, 11.2], [-4.28, 6.71, 11.44], [-2.91, 4.35, 12.53], [-1.63, 0.5, 12.77], [-2.4, 5.22, 13.33], [-3.68, 1.14, 13.38], [-0.0, 3.23, 13.41], [0.0, 7.05, 13.41], [-1.12, 5.32, 13.44], [-2.4, 1.24, 13.5], [-3.17, 5.96, 14.05], [-1.89, 2.11, 14.3], [-0.51, 7.36, 15.39], [-4.03, 3.51, 15.64], [-0.0, 0.59, 16.19], [-1.28, 4.15, 16.25], [-2.4, 6.24, 16.28], [-2.4, 2.42, 16.28], [-3.52, 0.69, 16.31], [0.0, 4.25, 16.36], [-0.77, 1.33, 16.91], [-4.29, 5.12, 17.16], [-2.91, 2.74, 18.25], [-1.63, 6.53, 18.5], [-2.4, 3.61, 19.05], [-3.68, 7.17, 19.11], [-0.0, 1.61, 19.14], [0.0, 5.44, 19.14], [-1.12, 3.7, 19.17], [-2.4, 7.27, 19.22], [-3.17, 4.34, 19.78], [-1.89, 0.49, 20.03], [-0.49, 5.65, 21.09], [-4.0, 1.91, 21.44], [-9.57, 6.55, 21.83], [-1.27, 2.58, 22.12], [-2.47, 4.66, 22.05], [-2.39, 0.82, 21.97], [-3.52, 6.75, 22.11], [-9.58, 2.68, 22.12], [-0.74, 7.38, 22.42], [-4.45, 3.61, 22.82], [-2.43, 0.85, 24.14], [-1.59, 5.09, 24.28], [-2.27, 1.96, 24.8], [-3.66, 5.46, 25.1], [-4.55, 0.15, 25.06], [-4.95, 3.69, 25.14], [-1.07, 2.26, 25.21], [-2.41, 5.23, 25.31], [-3.25, 2.68, 25.03], [-1.9, 5.14, 26.46], [-7.64, 5.86, 6.89], [-6.27, 2.17, 7.03], [-7.12, 6.81, 7.54], [-8.38, 2.72, 7.56], [-4.76, 4.79, 7.68], [-4.77, 1.05, 7.8], [-5.82, 6.94, 7.57], [-7.1, 2.84, 7.72], [-7.85, 7.63, 8.24], [-6.66, 3.7, 8.59], [-5.29, 1.31, 9.73], [-8.83, 5.15, 9.88], [-4.78, 2.21, 10.5], [-6.07, 5.79, 10.5], [-7.22, 0.21, 10.53], [-7.19, 4.05, 10.53], [-8.31, 2.31, 10.59], [-4.8, 5.87, 10.62], [-5.55, 2.96, 11.2], [-9.08, 6.71, 11.44], [-7.71, 4.35, 12.53], [-6.43, 0.5, 12.77], [-7.2, 5.22, 13.33], [-8.48, 1.14, 13.38], [-4.8, 3.23, 13.41], [-4.8, 7.05, 13.41], [-5.92, 5.32, 13.44], [-7.2, 1.24, 13.5], [-7.97, 5.96, 14.05], [-6.69, 2.11, 14.3], [-5.31, 7.36, 15.39], [-8.83, 3.51, 15.64], [-4.8, 0.59, 16.19], [-6.08, 4.15, 16.25], [-7.2, 6.24, 16.28], [-7.2, 2.42, 16.28], [-8.32, 0.69, 16.31], [-4.8, 4.25, 16.36], [-5.57, 1.33, 16.91], [-9.09, 5.12, 17.16], [-7.71, 2.74, 18.25], [-6.43, 6.53, 18.5], [-7.2, 3.61, 19.05], [-8.48, 7.17, 19.11], [-4.8, 1.61, 19.14], [-4.8, 5.44, 19.14], [-5.92, 3.7, 19.17], [-7.2, 7.27, 19.22], [-7.97, 4.34, 19.78], [-6.69, 0.49, 20.03], [-5.3, 5.86, 21.13], [-8.86, 1.93, 21.38], [-4.8, 6.67, 21.99], [-6.1, 2.46, 21.9], [-7.06, 4.58, 21.95], [-7.23, 0.77, 22.06], [-8.3, 6.61, 22.04], [-4.84, 2.65, 22.08], [-5.55, 7.37, 22.75], [-9.02, 3.58, 22.86], [-8.03, 1.15, 24.02], [-6.5, 4.85, 24.29], [-7.39, 1.97, 24.79], [-8.43, 5.63, 25.12], [-0.32, 7.54, 24.61], [-9.53, 3.92, 24.75], [-6.12, 2.02, 24.72], [-7.13, 5.74, 24.93], [-8.05, 2.73, 25.62], [-6.58, 6.76, 25.44], [-2.43, 2.54, 49.11], [-7.47, 7.46, 48.87], [-4.46, 3.0, 48.73], [-0.44, 6.63, 47.98], [-0.06, 1.45, 48.36], [-2.25, 0.38, 48.2], [-6.13, 4.47, 48.23], [-8.82, 0.09, 48.05], [-4.51, 1.09, 47.93], [-0.95, 3.26, 47.59], [-5.88, 7.02, 47.45], [-3.52, 6.29, 47.34], [-3.66, 3.7, 46.88], [-8.58, 4.07, 46.96], [-6.95, 4.12, 46.87], [-8.24, 0.12, 46.49], [-2.05, 1.53, 46.36], [-3.12, 5.13, 46.28], [-1.53, 4.84, 46.06], [-6.72, 5.44, 45.91], [-6.38, 2.8, 46.11], [-4.31, 2.06, 45.45], [-9.14, 5.88, 45.51], [-5.54, 0.29, 45.36], [-1.45, 1.2, 44.87], [-3.78, 5.28, 44.8], [-7.55, 1.32, 44.78], [-1.21, 7.26, 44.68], [-0.1, 2.05, 44.64], [-5.7, 6.18, 44.05], [-2.63, 1.78, 43.91], [-7.78, 7.03, 43.79], [-0.05, 4.99, 43.5], [-5.18, 2.57, 43.35], [-2.17, 5.81, 43.24], [-7.72, 2.28, 42.68], [-6.63, 4.7, 42.67], [-0.27, 3.02, 42.58], [-4.08, 6.88, 42.57], [-6.37, 3.14, 42.4], [-2.25, 4.01, 42.01], [-8.3, 6.06, 41.89], [-3.49, 2.23, 41.81], [-1.36, 1.45, 41.43], [-1.2, 6.48, 41.3], [-6.28, 6.91, 41.1], [-4.66, 6.85, 41.05], [-5.84, 2.88, 40.88], [-9.2, 4.2, 40.74], [-0.78, 0.23, 40.56], [-8.76, 0.17, 40.52], [-4.24, 0.6, 40.31], [-4.09, 5.63, 40.18], [-1.95, 4.85, 39.81], [-6.74, 1.02, 39.72], [-3.19, 3.07, 39.6], [-8.67, 3.94, 39.21], [-1.36, 0.2, 39.04], [-5.18, 4.05, 39.03], [-8.41, 2.38, 38.94], [-7.32, 4.8, 38.94], [-3.27, 1.27, 38.38], [-0.26, 4.51, 38.26], [-5.39, 2.08, 38.12], [-7.25, 0.1, 37.8], [-2.78, 5.31, 37.65], [-9.37, 0.91, 37.53], [-5.32, 5.03, 36.97], [-4.23, 7.44, 36.97], [-7.47, 5.77, 36.88], [-1.68, 1.98, 36.87], [-3.97, 5.88, 36.7], [-9.45, 6.76, 36.31], [-5.9, 1.16, 36.19], [-1.09, 4.98, 36.1], [-8.56, 4.2, 35.73], [-8.4, 1.58, 35.6], [-3.88, 2.01, 35.4], [-2.26, 1.95, 35.35], [-3.44, 5.62, 35.18], [-6.8, 6.95, 35.04], [-7.98, 2.97, 34.86], [-6.36, 2.91, 34.82], [-1.84, 3.34, 34.61], [-1.69, 0.73, 34.48], [-9.15, 7.59, 34.1], [-4.34, 3.77, 34.02], [-0.79, 5.81, 33.89], [-6.27, 6.69, 33.51], [-8.56, 2.94, 33.34], [-2.78, 6.8, 33.33], [-6.01, 5.12, 33.24], [-4.92, 7.54, 33.24], [-0.87, 4.01, 32.68], [-7.46, 7.26, 32.56], [-2.99, 4.83, 32.42], [-4.84, 2.78, 32.13], [-0.44, 0.39, 31.97], [-6.94, 3.65, 31.88], [-2.97, 0.15, 31.27], [-1.82, 2.56, 31.24], [-5.11, 0.85, 31.15], [-8.89, 4.57, 31.14], [-1.61, 0.98, 31.0], [-7.1, 1.91, 30.61], [-3.47, 3.89, 30.39], [-8.34, 0.17, 30.45], [-6.27, 6.98, 29.85], [-5.85, 4.36, 30.09], [-1.53, 4.96, 29.76], [-9.53, 4.74, 29.66], [-1.05, 0.69, 29.48], [-4.57, 1.96, 29.32], [-5.65, 5.68, 29.13], [-4.03, 5.74, 29.01], [-9.03, 6.17, 29.07], [-8.99, 3.61, 28.62], [-6.74, 2.87, 28.48], [-2.11, 6.59, 28.23], [-8.0, 1.08, 28.17], [-3.85, 2.0, 27.82], [-6.49, 5.26, 27.81], [-0.52, 1.95, 27.65], [-3.54, 0.52, 27.2], [-2.49, 2.81, 28.12], [-8.05, 6.8, 27.29], [-5.02, 2.81, 27.0], [-0.52, 7.53, 26.81]], "relaxed_positions_A": [[-2.84, 5.86, 6.89], [-1.47, 2.17, 7.03], [-2.32, 6.81, 7.54], [-3.58, 2.72, 7.56], [-9.56, 4.79, 7.68], [-9.56, 1.05, 7.8], [-1.02, 6.94, 7.57], [-2.3, 2.84, 7.72], [-3.05, 7.63, 8.24], [-1.87, 3.7, 8.59], [-0.49, 1.31, 9.73], [-4.03, 5.15, 9.88], [-9.58, 2.21, 10.5], [-1.27, 5.79, 10.5], [-2.42, 0.21, 10.53], [-2.39, 4.05, 10.53], [-3.51, 2.31, 10.59], [-9.6, 5.87, 10.62], [-0.75, 2.96, 11.2], [-4.28, 6.71, 11.44], [-2.91, 4.35, 12.53], [-1.63, 0.5, 12.77], [-2.4, 5.22, 13.33], [-3.68, 1.14, 13.38], [0.0, 3.23, 13.41], [0.0, 7.05, 13.41], [-1.12, 5.32, 13.44], [-2.4, 1.24, 13.5], [-3.17, 5.96, 14.05], [-1.89, 2.11, 14.3], [-0.51, 7.36, 15.39], [-4.03, 3.51, 15.64], [0.0, 0.59, 16.19], [-1.28, 4.15, 16.25], [-2.4, 6.24, 16.28], [-2.4, 2.42, 16.28], [-3.52, 0.69, 16.31], [0.0, 4.25, 16.36], [-0.77, 1.33, 16.91], [-4.29, 5.12, 17.16], [-2.91, 2.74, 18.25], [-1.63, 6.53, 18.5], [-2.4, 3.61, 19.05], [-3.68, 7.17, 19.11], [0.0, 1.61, 19.14], [0.0, 5.44, 19.14], [-1.12, 3.7, 19.17], [-2.4, 7.27, 19.22], [-3.17, 4.34, 19.78], [-1.89, 0.49, 20.03], [-0.5, 5.65, 21.09], [-4.01, 1.92, 21.42], [-9.58, 6.55, 21.83], [-1.27, 2.59, 22.11], [-2.47, 4.66, 22.06], [-2.39, 0.82, 21.98], [-3.52, 6.75, 22.09], [-9.58, 2.68, 22.12], [-0.74, 7.38, 22.41], [-4.46, 3.63, 22.79], [-2.45, 0.86, 24.14], [-1.6, 5.09, 24.26], [-2.29, 1.98, 24.79], [-3.66, 5.48, 25.11], [-4.56, 0.16, 25.07], [-4.97, 3.71, 25.17], [-1.08, 2.26, 25.2], [-2.41, 5.23, 25.3], [-3.26, 2.71, 25.0], [-1.9, 5.14, 26.45], [-7.64, 5.86, 6.89], [-6.27, 2.17, 7.03], [-7.12, 6.81, 7.54], [-8.38, 2.72, 7.56], [-4.76, 4.79, 7.68], [-4.77, 1.05, 7.8], [-5.82, 6.94, 7.57], [-7.1, 2.84, 7.72], [-7.85, 7.63, 8.24], [-6.66, 3.7, 8.59], [-5.29, 1.31, 9.73], [-8.83, 5.15, 9.88], [-4.78, 2.21, 10.5], [-6.07, 5.79, 10.5], [-7.22, 0.21, 10.53], [-7.19, 4.05, 10.53], [-8.31, 2.31, 10.59], [-4.8, 5.87, 10.62], [-5.55, 2.96, 11.2], [-9.08, 6.71, 11.44], [-7.71, 4.35, 12.53], [-6.43, 0.5, 12.77], [-7.2, 5.22, 13.33], [-8.48, 1.14, 13.38], [-4.8, 3.23, 13.41], [-4.8, 7.05, 13.41], [-5.92, 5.32, 13.44], [-7.2, 1.24, 13.5], [-7.97, 5.96, 14.05], [-6.69, 2.11, 14.3], [-5.31, 7.36, 15.39], [-8.83, 3.51, 15.64], [-4.8, 0.59, 16.19], [-6.08, 4.15, 16.25], [-7.2, 6.24, 16.28], [-7.2, 2.42, 16.28], [-8.32, 0.69, 16.31], [-4.8, 4.25, 16.36], [-5.57, 1.33, 16.91], [-9.09, 5.12, 17.16], [-7.71, 2.74, 18.25], [-6.43, 6.53, 18.5], [-7.2, 3.61, 19.05], [-8.48, 7.17, 19.11], [-4.8, 1.61, 19.14], [-4.8, 5.44, 19.14], [-5.92, 3.7, 19.17], [-7.2, 7.27, 19.22], [-7.97, 4.34, 19.78], [-6.69, 0.49, 20.03], [-5.3, 5.86, 21.12], [-8.86, 1.94, 21.37], [-4.8, 6.68, 21.98], [-6.11, 2.46, 21.87], [-7.05, 4.59, 21.97], [-7.23, 0.77, 22.07], [-8.31, 6.61, 22.02], [-4.85, 2.66, 22.06], [-5.55, 7.37, 22.74], [-9.03, 3.58, 22.86], [-8.04, 1.15, 24.01], [-6.5, 4.85, 24.3], [-7.4, 1.98, 24.77], [-8.44, 5.64, 25.11], [-0.34, 7.55, 24.62], [-9.53, 3.92, 24.75], [-6.13, 2.03, 24.69], [-7.14, 5.75, 24.93], [-8.04, 2.74, 25.6], [-6.59, 6.78, 25.44], [-2.44, 2.53, 49.11], [-7.48, 7.45, 48.87], [-4.48, 2.99, 48.73], [-0.45, 6.62, 47.98], [-0.07, 1.44, 48.36], [-2.26, 0.37, 48.2], [-6.14, 4.46, 48.23], [-8.83, 0.08, 48.05], [-4.53, 1.08, 47.93], [-0.97, 3.25, 47.59], [-5.89, 7.01, 47.45], [-3.54, 6.28, 47.33], [-3.67, 3.69, 46.88], [-8.59, 4.06, 46.96], [-6.97, 4.11, 46.87], [-8.25, 0.11, 46.49], [-2.06, 1.52, 46.36], [-3.13, 5.12, 46.28], [-1.55, 4.83, 46.06], [-6.73, 5.43, 45.91], [-6.4, 2.79, 46.11], [-4.32, 2.06, 45.45], [-9.16, 5.87, 45.51], [-5.55, 0.28, 45.36], [-1.46, 1.19, 44.86], [-3.79, 5.27, 44.8], [-7.57, 1.31, 44.78], [-1.23, 7.26, 44.68], [-0.11, 2.04, 44.64], [-5.71, 6.17, 44.05], [-2.64, 1.77, 43.91], [-7.79, 7.02, 43.79], [-0.07, 4.98, 43.5], [-5.19, 2.56, 43.35], [-2.19, 5.8, 43.23], [-7.73, 2.27, 42.67], [-6.64, 4.69, 42.67], [-0.28, 3.01, 42.58], [-4.09, 6.87, 42.57], [-6.38, 3.13, 42.4], [-2.27, 4.0, 42.01], [-8.31, 6.05, 41.89], [-3.5, 2.22, 41.8], [-1.37, 1.44, 41.43], [-1.21, 6.47, 41.3], [-6.29, 6.9, 41.1], [-4.67, 6.84, 41.05], [-5.85, 2.87, 40.88], [-9.21, 4.19, 40.74], [-0.79, 0.22, 40.56], [-8.77, 0.16, 40.52], [-4.25, 0.59, 40.31], [-4.1, 5.62, 40.18], [-1.96, 4.84, 39.8], [-6.75, 1.01, 39.72], [-3.2, 3.06, 39.59], [-8.68, 3.93, 39.21], [-1.38, 0.19, 39.04], [-5.19, 4.05, 39.03], [-8.42, 2.37, 38.94], [-7.33, 4.79, 38.94], [-3.28, 1.26, 38.38], [-0.28, 4.5, 38.26], [-5.4, 2.07, 38.12], [-7.27, 0.09, 37.79], [-2.79, 5.3, 37.65], [-9.39, 0.9, 37.53], [-5.33, 5.02, 36.97], [-4.24, 7.44, 36.97], [-7.48, 5.76, 36.88], [-1.69, 1.97, 36.87], [-3.98, 5.87, 36.7], [-9.47, 6.75, 36.31], [-5.91, 1.15, 36.19], [-1.11, 4.97, 36.1], [-8.57, 4.19, 35.73], [-8.41, 1.57, 35.6], [-3.9, 2.0, 35.4], [-2.28, 1.94, 35.35], [-3.45, 5.61, 35.17], [-6.82, 6.94, 35.03], [-7.99, 2.96, 34.86], [-6.37, 2.91, 34.82], [-1.85, 3.33, 34.61], [-1.7, 0.72, 34.48], [-9.16, 7.58, 34.1], [-4.35, 3.76, 34.02], [-0.8, 5.8, 33.89], [-6.28, 6.68, 33.51], [-8.57, 2.93, 33.34], [-2.79, 6.79, 33.32], [-6.02, 5.11, 33.24], [-4.93, 7.53, 33.24], [-0.88, 4.0, 32.68], [-7.48, 7.25, 32.56], [-3.0, 4.82, 32.42], [-4.85, 2.77, 32.12], [-0.45, 0.39, 31.96], [-6.96, 3.63, 31.89], [-2.98, 0.14, 31.26], [-1.85, 2.55, 31.24], [-5.13, 0.84, 31.15], [-8.89, 4.57, 31.14], [-1.62, 0.98, 30.99], [-7.1, 1.9, 30.61], [-3.49, 3.88, 30.4], [-8.35, 0.16, 30.46], [-6.28, 6.98, 29.82], [-5.86, 4.36, 30.08], [-1.54, 4.95, 29.76], [-9.54, 4.73, 29.66], [-1.06, 0.69, 29.48], [-4.57, 1.95, 29.31], [-5.66, 5.66, 29.11], [-4.05, 5.73, 28.99], [-9.06, 6.17, 29.07], [-9.0, 3.6, 28.62], [-6.75, 2.86, 28.5], [-2.12, 6.58, 28.25], [-8.01, 1.08, 28.16], [-3.85, 2.0, 27.83], [-6.5, 5.23, 27.78], [-0.53, 1.94, 27.66], [-3.53, 0.52, 27.19], [-2.5, 2.82, 28.1], [-8.06, 6.8, 27.3], [-5.03, 2.78, 27.0], [-0.52, 7.53, 26.81]], "largest_force_eV_per_A": 0.241}, "notes_on_the_results": {"warnings": ["Y₂SiO₅'s bare levels, and so the dipole, are those of its partly filled plane, and may be far from a real surface's. So may the line-up, where the crystals hardly bond.", "The joined cell has rearranged, moving an atom of O in CaMgC₂O₆ by 1.5 Å, and another search could end elsewhere."]}, "run_times": ["structure search with the learned potential PET-MAD and D3 (268 atoms): 1,188 s on 16 vCPUs (AMD EPYC).", "r²SCAN+rVV10 potentials and edges of a bulk crystal in our DFT code, 2 runs (10 to 32 atoms): 6 to 22 s each on 16 vCPUs (AMD EPYC, Intel Xeon).", "HSE06 band edges of a bulk crystal in our DFT code (10 atoms): 7 s on 16 vCPUs (Intel Xeon).", "HSE06 band edges of a bulk crystal in our DFT code (32 atoms): 7 s on 60 vCPUs (AMD EPYC).", "r²SCAN+rVV10 relaxation of a slab in our DFT code, 3 runs (128 to 268 atoms): 140 to 741 s each on 16 vCPUs (Intel Xeon).", "r²SCAN+rVV10 single point of a slab in our DFT code, 3 runs (128 to 268 atoms): 91 to 634 s each on 16 vCPUs (Intel Xeon)."]}